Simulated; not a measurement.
{"formula": "PtCu2Al6", "space_group": "Immm", "property": "plasma frequency and Fermi velocity", "method": {"name": "r²SCAN", "program": "The DFT code and BoltzTraP2 26.3.1", "known_error": "In our tests on 28 metals, its plasma frequencies missed the measured ones by 13% in the median and were mostly too high, most of all in the magnets Fe and FeSn, at 1.7 and 2.6 times the measured."}, "notes": ["BoltzTraP2 interpolated the bands from 5117 irreducible k-points. The sums over the Fermi surface are at 300 K, without spin–orbit coupling. The plasma frequency is Drude's, unscreened. All electrons are taken to have one mean free path λ, which isn't calculated. Correlations that make electrons heavier are left out."], "values": {"plasma_frequency_eV": 7.28, "rms_fermi_velocity_1e5_m_per_s": 10.3, "resistivity_times_mean_free_path_1e-16_ohm_m2": 9.92, "lowest_plasma_frequency_eV": 6.99, "highest_plasma_frequency_eV": 7.64, "resistivity_times_mean_free_path_along_best_axis_1e-16_ohm_m2": 8.92, "resistivity_times_mean_free_path_along_worst_axis_1e-16_ohm_m2": 10.6}, "structure": {"cell": {"a": 4.094, "b": 5.803, "c": 12.313}, "sites": [["Pt", "2a", 0, 0, 0], ["Cu", "4i", 0, 0, 0.3322], ["Al", "4h", 0, 0.2426, 0.5], ["Al", "8l", 0, 0.2534, 0.1686]], "relaxed_in": "r²SCAN", "starting_structure": "a guess, made by putting other elements into another crystal's structure, and relaxing or resizing it with learned potentials"}, "ground_state": {"method": "r²SCAN", "program": "dft", "energy_above_hull_meV_per_atom": 0, "magnetic_order": "none"}, "notes_on_the_results": {"notes": ["The plasma frequency is 7.64 eV along a, 7.20 along c and 6.99 along b, with a root mean square of 7.28. On their own k-mesh, these sums have 0.31 states per eV and atom at the Fermi level.", "The resistivity times λ is 8.92 × 10⁻¹⁶ Ω m² along a, 10.4 along c and 10.6 along b, with a harmonic mean of 9.92."]}, "run_times": {"this_property": ["r²SCAN single point with band energies (9 atoms, 320 k-points, bands at 93 k-points): 17 s on 4 vCPUs (AMD EPYC).", "r²SCAN single point with band energies, 12 runs (9 atoms, 320 k-points): from 10 s (bands at 320 k-points) to 21 s (bands at 1,279 k-points) on 16 vCPUs (AMD EPYC), summing to 3.0 min.", "BoltzTraP2, band interpolation and Boltzmann transport, 4 runs (9 atoms, 7 bands): from 15 s (93 irreducible k-points) to 28 s (1,734 irreducible k-points) on 4 vCPUs (AMD EPYC), summing to 73 s.", "BoltzTraP2, band interpolation and Boltzmann transport (9 atoms, 7 bands, 5,117 irreducible k-points): 1.8 min on 32 vCPUs (AMD EPYC).", "Together these used 1.9 vCPU-hours."]}}